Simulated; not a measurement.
{"formula": "Cs2PtH4F10", "space_group": "P2_1/c", "property": "orbital make-up of the electronic states", "method": {"name": "r²SCAN, with Löwdin's projections of the states", "program": "our DFT code", "known_error": "In our tests on 61 crystals, our DFT code and VASP agreed within 0.05 eV on a centre and 1 point on a share nine times in ten, but another choice of orbitals often changes a share by 10 to 60% of itself, and typically moves a centre by 0.1 eV, or by 0.3 for an early metal's d and 0.7 for a metal's p."}, "notes": ["Our DFT code projects the states on free atoms' orbitals, made orthogonal by Löwdin's method, and our own script averages over energy, so counts and shares are approximate.", "A shell's centre is the mean energy of the middle 80% of its filled states, over all its element's atoms, and its marks are the means around their 10% and 90% points. Its count includes its share of the bonds, so a formally empty shell has one too.", "What a shell has below the lowest energy that is counted, as in the 2s bands of N, O and F, is left out, so its count can be short.", "Energies are from the valence-band top, and states are counted down to −12 eV, or −17 for Cs 5p. A shell may have gaps between its marks, so its centre is a mean and needn't be a level. Weight in a distant band can pull a mark far out, and the centre too.", "The shares of the highest filled and the lowest empty state are means over any states that are degenerate with them. Those within 0.3 eV can differ, since a flatter band nearby can outweigh that state.", "The rest of the states lies in shells that aren't named, such as most elements' outer s, or in no orbital, as between the atoms. Most metals' empty p shells aren't projected on, so their neighbours' counts and shares take in part of that weight.", "The empty d shell of Cs isn't projected on, so the other atoms' shares take in part of that weight.", "These states are calculated without spin–orbit coupling, which would split Cs 5p and Pt 5d.", "The remaining notes are on the crystal's structure and ground state.", "In our tests on compounds of Rh, Ir, Pd, Pt or Au with oxygen or a halogen, the gap in r²SCAN was typically 30 to 50% narrower than HSE06's, which may itself be too wide.", "With spin–orbit coupling a gap in r²SCAN is usually too narrow, so it needn't be nearer the real one than the gap without."], "structure": {"cell": {"a": 7.848, "b": 6.963, "c": 10.332, "beta": 115.4}, "sites": [["Cs", "4e", 0.3653, 0.2178, 0.8336], ["Pt", "2a", 0, 0, 0], ["H", "4e", 0.1828, 0.6007, 0.0046], ["H", "4e", 0.2263, 0.7, 0.7706], ["F", "4e", 0.0136, 0.734, 0.9471], ["F", "4e", 0.0475, 0.5809, 0.6933], ["F", "4e", 0.2707, 0.0243, 0.0645], ["F", "4e", 0.2881, 0.5142, 0.0374], ["F", "4e", 0.3431, 0.7321, 0.318]], "relaxed_in": "r²SCAN", "starting_structure": "a guess, made by putting other elements into another crystal's structure, and relaxing or resizing it with learned potentials"}, "values": {"filled_shells": {"Cs 5p": {"electrons_per_atom": 6.0, "centre_eV": -5.1, "lower_mark_eV": -5.7, "upper_mark_eV": -3.8}, "Pt 5d": {"electrons_per_atom": 7.4, "centre_eV": -3.0, "lower_mark_eV": -6.2, "upper_mark_eV": 0.0}, "H 1s": {"electrons_per_atom": 0.3, "centre_eV": -6.75, "lower_mark_eV": -7.1, "upper_mark_eV": -5.3}, "F 2p": {"electrons_per_atom": 5.6, "centre_eV": -3.31, "lower_mark_eV": -6.3, "upper_mark_eV": -1.9}}, "shares_within_0.3_eV_of_the_valence_band_top_percent": {"Pt 5d": 53, "F 2p": 45, "the rest": 2}, "shares_within_0.3_eV_of_the_conduction_band_bottom_percent": {"Pt 5d": 56, "F 2p": 38, "H 1s": 1, "the rest": 5}, "shares_of_the_highest_filled_state_percent": {"Pt 5d": 51, "F 2p": 47, "the rest": 2}, "shares_of_the_lowest_empty_state_percent": {"Pt 5d": 57, "F 2p": 36, "H 1s": 1, "the rest": 6}}, "ground_state": {"method": "r²SCAN", "program": "our DFT code", "energy_above_hull_meV_per_atom": 0, "magnetic_order": "none"}, "notes_on_the_results": {"notes": ["The highest energy at which Cs 5p holds most of the states is −4.94 eV, with no empty range between that and the next filled states."]}, "run_times": {"this_property": ["Our DFT code, r²SCAN single point with density of states (34 atoms, 48 k-points, 384-point k-mesh for the density of states): 2.0 min on 16 vCPUs (Intel Xeon)."]}}